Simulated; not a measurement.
{"formula": "BaMg3SiN4", "space_group": "I4_1/a", "property": "Bader charges", "method": {"name": "r²SCAN, with Bader's analysis of the density", "program": "our DFT code", "known_error": "In our tests on over 100 crystals, our DFT code's and VASP's mean charges of an element differed by 0.01 e in the median, and by about 0.3 e at most, in perchlorates, where our DFT code's match a calculation with all the electrons."}, "notes": ["A Bader charge is not an oxidation state: in a salt it's usually smaller, and in an alloy it also counts how the atoms share the space.", "Our own script averages the atoms' charges, and gives any maximum of the density on a bond between two like atoms of a non-metal or metalloid to those atoms.", "The remaining notes are on the crystal's structure and ground state.", "The gap in r²SCAN is typically 20 to 30% too narrow, by our tests."], "values": {"mean_charges_e": {"Ba": 1.37, "Mg": 1.68, "Si": 3.09, "N": -2.38}, "mean_basin_volumes_Å3": {"Ba": 22.1, "Mg": 5.3, "Si": 3.6, "N": 18.9}}, "structure": {"origin_choice": 2, "cell": {"a": 11.664, "c": 13.804}, "sites": [["Ba", "16f", 0.2401, 0.0048, 0.3166], ["Mg", "16f", 0.0066, 0.3912, 0.8208], ["Mg", "16f", 0.0238, 0.401, 0.0622], ["Mg", "16f", 0.0237, 0.4084, 0.56], ["Si", "16f", 0.0336, 0.4255, 0.3074], ["N", "16f", 0.0426, 0.0943, 0.4184], ["N", "16f", 0.0491, 0.0812, 0.2], ["N", "16f", 0.0716, 0.0752, 0.6867], ["N", "16f", 0.0895, 0.0909, 0.9463]], "relaxed_in": "r²SCAN", "starting_structure": "a guess, made by putting other elements into another crystal's structure, and relaxing or resizing it with learned potentials"}, "ground_state": {"method": "r²SCAN", "program": "our DFT code", "energy_above_hull_meV_per_atom": 0, "magnetic_order": "none"}, "run_times": {"this_property": ["Our DFT code, r²SCAN single point with Bader charges (72 atoms, 4×4×4 k-mesh): 42 s on 16 vCPUs (AMD EPYC)."]}}